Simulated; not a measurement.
{"formula": "Y4SnTe4", "space_group": "C2/m", "property": "phonon spectrum", "method": {"name": "harmonic phonons by finite displacements in r²SCAN+rVV10", "program": "The DFT code for the forces and phonopy 4.13 for the interpolation, with our own scripts for the force constants and sums", "known_error": "In our tests on crystals that r²SCAN makes metals without moments, the entropy at 298 K was typically 2% from the measured one and at worst 13% too low (13 crystals), the highest optical frequency at Γ, without any longitudinal shift, typically 4% and at worst 14% (14), and the zone's boundary wasn't tested."}, "notes": ["The force constants are from frozen waves at 6 distinct wavevectors, on a superlattice that is at least 8 Å across.", "The electrons are smeared by 0.15 eV, which weakens any anomaly that comes from the Fermi surface.", "On a superlattice under 10 Å across the displacements may be off by 5% or more, since it has few of the long waves on which they rest.", "The sums over the modes are given whether or not the crystal survives to each temperature, and leave out anharmonicity, thermal expansion and the electrons' part.", "The k-points can move a metal's low modes far: in our tests a denser mesh raised one by half in one metal, and made a large imaginary one real in another.", "An instability that the Fermi surface causes between the calculated wavevectors could be missed, as could a weak one to a uniform strain.", "The Debye temperature is that of a Debye spectrum with the same mean frequency, and can lie far from the usual one, which rests on the sound waves.", "The dispersion's lines are in the reciprocal axes of the conventional cell, and run from Γ up to the wave that doubles the primitive cell. A point with * is interpolated, which is least sure for the lowest branches, and can make a real mode imaginary. On a superlattice under 10 Å across, a low mode with * can be off by half or more, as one was in our test of HfVGe.", "Wavevectors q are in the reciprocal axes of the conventional cell.", "The values leave out spin–orbit coupling."], "caution": "Some of these results are doubtful; see the notes after them.", "structure": {"cell": {"a": 14.519, "b": 4.357, "c": 10.672, "beta": 119.86}, "sites": [["Y", "4i", 0.1971, 0, 0.3004], ["Y", "4i", 0.4053, 0, 0.1009], ["Sn", "2a", 0, 0, 0], ["Te", "4i", 0.1977, 0, 0.7987], ["Te", "4i", 0.3981, 0, 0.5966]], "relaxed_in": "r²SCAN+rVV10", "starting_structure": "a guess, made by putting other elements into another crystal's structure, and relaxing or resizing it with learned potentials"}, "values": {"has_imaginary_modes": false, "highest_frequency_cm-1": 193, "optical_frequencies_at_gamma_cm-1": [58, 61, 70, 72, 82, 84, 97, 108, 111, 113, 126, 130, 132, 132, 136, 138, 144, 152, 153, 155, 164, 168, 178, 183], "frequencies_at_zone_boundary_cm-1": {"q = (0, 0, 1/2)": [29, 30, 43, 47, 58, 72, 76, 84, 88, 89, 97, 109, 112, 115, 126, 131, 131, 134, 136, 150, 153, 154, 163, 174, 175, 184, 192], "q = (1, 0, 1/2)": [35, 47, 53, 55, 59, 64, 64, 77, 83, 86, 102, 106, 115, 118, 128, 132, 134, 135, 142, 148, 148, 153, 155, 167, 171, 186, 191], "q = (1, 0, 0)": [43, 45, 61, 61, 64, 67, 70, 75, 83, 84, 89, 105, 106, 115, 124, 128, 130, 136, 140, 147, 148, 152, 163, 179, 183, 185, 188], "q = (1/2, 1/2, 0)": [60, 61, 61, 72, 77, 78, 82, 84, 92, 97, 105, 110, 114, 121, 126, 131, 134, 139, 144, 150, 151, 155, 164, 170, 172, 176, 180], "q = (1/2, 1/2, 1/2)": [60, 64, 66, 68, 71, 80, 83, 86, 92, 100, 103, 112, 113, 116, 128, 130, 133, 140, 145, 151, 155, 156, 165, 166, 169, 175, 187]}, "dispersion_cm-1": {"(ζ, 0, 0)": {"ζ = 0": [0, 0, 0, 58, 61, 70, 72, 82, 84, 97, 108, 111, 113, 126, 130, 132, 132, 136, 138, 144, 152, 153, 155, 164, 168, 178, 183], "ζ = 1/2*": [30, 32, 50, 59, 62, 64, 68, 77, 87, 91, 102, 106, 107, 117, 128, 128, 135, 138, 140, 142, 150, 158, 160, 169, 175, 176, 191], "ζ = 1": [43, 45, 61, 61, 64, 67, 70, 75, 83, 84, 89, 105, 106, 115, 124, 128, 130, 136, 140, 147, 148, 152, 163, 179, 183, 185, 188]}, "(0, ζ, 0)": {"ζ = 0": [0, 0, 0, 58, 61, 70, 72, 82, 84, 97, 108, 111, 113, 126, 130, 132, 132, 136, 138, 144, 152, 153, 155, 164, 168, 178, 183], "ζ = 1/2*": [60, 64, 67, 67, 77, 78, 82, 84, 91, 102, 106, 107, 110, 119, 124, 130, 137, 141, 141, 147, 154, 161, 165, 167, 170, 174, 182], "ζ = 1": [43, 45, 61, 61, 64, 67, 70, 75, 83, 84, 89, 105, 106, 115, 124, 128, 130, 136, 140, 147, 148, 152, 163, 179, 183, 185, 188]}, "(0, 0, ζ)": {"ζ = 0": [0, 0, 0, 58, 61, 70, 72, 82, 84, 97, 108, 111, 113, 126, 130, 132, 132, 136, 138, 144, 152, 153, 155, 164, 168, 178, 183], "ζ = 1/4*": [18, 18, 37, 52, 55, 72, 74, 82, 87, 97, 103, 110, 112, 116, 126, 129, 133, 137, 138, 147, 152, 155, 159, 168, 175, 177, 189], "ζ = 1/2": [29, 30, 43, 47, 58, 72, 76, 84, 88, 89, 97, 109, 112, 115, 126, 131, 131, 134, 136, 150, 153, 154, 163, 174, 175, 184, 192]}}, "density_of_states": {"bin_width_cm-1": 10, "percent_of_modes": [0, 0, 0, 1, 2, 5, 9, 7, 8, 5, 7, 7, 5, 8, 9, 8, 9, 7, 3, 0]}, "mean_frequency_cm-1": 116, "mean_frequency_by_element_cm-1": {"Y": 130, "Sn": 125, "Te": 100}, "debye_temperature_of_the_mean_frequency_K": 223, "widest_gap_cm-1": 0, "zero_point_energy_meV_per_atom": 21.6, "vibrational_free_energy_meV_per_atom": {"50 K": 21, "100 K": 15, "200 K": -12, "298 K": -49, "600 K": -209, "1000 K": -482}, "vibrational_entropy_J_per_K_mol_atoms": {"50 K": 6.1, "100 K": 17.0, "200 K": 32.1, "298 K": 41.6, "600 K": 58.8, "1000 K": 71.5}, "isochoric_heat_capacity_J_per_K_mol_atoms": {"50 K": 11.3, "100 K": 19.6, "200 K": 23.4, "298 K": 24.2, "600 K": 24.8, "1000 K": 24.9}, "isochoric_specific_heat_at_298_K_J_per_g_K": 0.221, "mean_on_site_force_constant_N_per_m": {"Y": 98, "Sn": 121, "Te": 84}, "rms_displacement_along_one_axis_at_298_K_Å": {"Y": 0.094, "Sn": 0.084, "Te": 0.097}, "rms_displacement_along_one_axis_at_0_K_Å": {"Y": 0.041, "Sn": 0.037, "Te": 0.039}, "rms_displacement_by_axis_at_298_K_Å": {"Y": {"a": 0.096, "b": 0.091, "c": 0.096}, "Sn": {"a": 0.085, "b": 0.083, "c": 0.084}, "Te": {"a": 0.096, "b": 0.095, "c": 0.097}}}, "ground_state": {"method": "r²SCAN+rVV10", "program": "dft", "energy_above_hull_meV_per_atom": 8, "magnetic_order": "none"}, "notes_on_the_results": {"notes": ["The zone's boundary is listed only where a wave doubles the cell. The softest mode there has 45% of its kinetic energy on Te, 39% on Y and 16% on Sn, and moves the atoms mostly along a.", "The spectrum has no gap wider than 6 cm⁻¹.", "It's calculated as a metal, without LO–TO splitting, so if the real crystal has a gap, the top of each band of modes may be too low."]}, "run_times": {"this_property": ["r²SCAN+rVV10 single point, 86 runs: from 14 s (9 atoms, 240 k-points) to 69 s (18 atoms, 120 k-points) on 16 vCPUs, summing to 62 min.", "phonopy, phonon spectrum and thermal properties from given force constants (9 atoms): 2 s on 4 vCPUs (AMD EPYC).", "phonopy, phonon density of states from given force constants (9 atoms): 2 s on 4 vCPUs (AMD EPYC).", "phonopy, phonon dispersion from given force constants (9 atoms): 1 s on 4 vCPUs (AMD EPYC).", "Together these used 17 vCPU-hours."]}}